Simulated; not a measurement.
{"series": "Diffusion of C in place of N, with one N vacancy, along grain boundaries of TaN (WC type)", "what_changes": "the boundary", "about": "These values are gathered from the members' own records, and the series may have further members that aren't given here. A pair of members is compared in the methods that have both. The methods disagree on it if two put it in opposite orders, each by more than any stated margin, and it's otherwise too close to tell if one is within that margin. Signs are counted likewise. A percentage is null where the mean size is within the margin. Agreement between methods doesn't show that they're right.", "quantities": [{"quantity": "migration barrier in the easiest direction, in eV", "methods_and_checks": ["r²SCAN forms and saddles in the DFT code, from a learned potential's search, with the other methods as single points on those structures, scaled to their own lattices. They're at 0 K, with one defect in a small periodic cell. Each migration barrier counts from the lowest state in its own cell, so a boundary that binds the mover can have a higher one than the crystal and still carry more. A migration barrier leaves out the cost of forming the defect. No antisites were sought. Too few measurements could be compared to pass or fail our migration barriers in conducting compounds. The mean error of r²SCAN was 1.56 eV for 3 loosely measured activation energies of guests in films of TiN (205% of their size, with all of ours too high). Such measurements disagree widely, and a film may have open gaps between its grains."], "members": [{"member": "(10-12) twin boundary", "r²SCAN": 3.4, "PBEsol": 3.47, "RPBE": 3.23}, {"member": "(10-11) twin boundary", "r²SCAN": 3.0, "PBEsol": 2.73, "RPBE": 2.6}, {"member": "Σ7 (21-30) twin boundary", "r²SCAN": 4.08, "PBEsol": 3.74, "RPBE": 3.76}, {"member": "(11-21) twin boundary", "r²SCAN": 3.78, "PBEsol": 3.76, "RPBE": 3.28}, {"member": "(11-22) twin boundary", "r²SCAN": 2.88, "PBEsol": 2.74, "RPBE": 2.66}], "agreement": {"margin": 0.05, "all methods": {"on_each_member's_sign": {"agree": 5, "disagree": 0}, "on_each_pair's_order": {"agree": 7, "disagree": 1, "too_close_to_tell": 2}}, "PBEsol against r²SCAN": {"on_each_member's_sign": {"agree": 5, "disagree": 0}, "on_each_pair's_order": {"agree": 8, "disagree": 0, "too_close_to_tell": 2}, "mean_difference": -0.14, "mean_absolute_difference_as_percent_of_the_mean_size": 4.9, "mean_absolute_difference_in_changes_between_members_as_percent_of_their_mean_size": 33.6}, "RPBE against r²SCAN": {"on_each_member's_sign": {"agree": 5, "disagree": 0}, "on_each_pair's_order": {"agree": 8, "disagree": 1, "too_close_to_tell": 1}, "mean_difference": -0.322, "mean_absolute_difference_as_percent_of_the_mean_size": 9.4, "mean_absolute_difference_in_changes_between_members_as_percent_of_their_mean_size": 26.4}}}, {"quantity": "segregation energy of the lowest state, in eV (negative where it's bound)", "methods_and_checks": ["r²SCAN forms and saddles in the DFT code, from a learned potential's search, with the other methods as single points on those structures, scaled to their own lattices. They're at 0 K, with one defect in a small periodic cell. Each migration barrier counts from the lowest state in its own cell, so a boundary that binds the mover can have a higher one than the crystal and still carry more. A migration barrier leaves out the cost of forming the defect. No antisites were sought. Too few measurements could be compared to pass or fail our migration barriers in conducting compounds. The mean error of r²SCAN was 1.56 eV for 3 loosely measured activation energies of guests in films of TiN (205% of their size, with all of ours too high). Such measurements disagree widely, and a film may have open gaps between its grains."], "members": [{"member": "(10-12) twin boundary", "r²SCAN": -1.64, "PBEsol": -1.58, "RPBE": -1.49}, {"member": "(10-11) twin boundary", "r²SCAN": -1.17, "PBEsol": -1.29, "RPBE": -1.07}, {"member": "Σ7 (21-30) twin boundary", "r²SCAN": -2.65, "PBEsol": -2.61, "RPBE": -2.39}, {"member": "(11-21) twin boundary", "r²SCAN": -1.45, "PBEsol": -1.46, "RPBE": -1.31}, {"member": "(11-22) twin boundary", "r²SCAN": -1.42, "PBEsol": -1.32, "RPBE": -1.22}], "agreement": {"margin": 0.05, "all methods": {"on_each_member's_sign": {"agree": 5, "disagree": 0}, "on_each_pair's_order": {"agree": 8, "disagree": 0, "too_close_to_tell": 2}}, "PBEsol against r²SCAN": {"on_each_member's_sign": {"agree": 5, "disagree": 0}, "on_each_pair's_order": {"agree": 8, "disagree": 0, "too_close_to_tell": 2}, "mean_difference": 0.014, "mean_absolute_difference_as_percent_of_the_mean_size": 4.0, "mean_absolute_difference_in_changes_between_members_as_percent_of_their_mean_size": 16.0}, "RPBE against r²SCAN": {"on_each_member's_sign": {"agree": 5, "disagree": 0}, "on_each_pair's_order": {"agree": 9, "disagree": 0, "too_close_to_tell": 1}, "mean_difference": 0.17, "mean_absolute_difference_as_percent_of_the_mean_size": 10.2, "mean_absolute_difference_in_changes_between_members_as_percent_of_their_mean_size": 11.9}}}, {"quantity": "migration barrier in the easiest direction less the perfect crystal's, in eV", "methods_and_checks": ["r²SCAN forms and saddles in the DFT code, from a learned potential's search, with the other methods as single points on those structures, scaled to their own lattices. They're at 0 K, with one defect in a small periodic cell. Each migration barrier counts from the lowest state in its own cell, so a boundary that binds the mover can have a higher one than the crystal and still carry more. A migration barrier leaves out the cost of forming the defect. No antisites were sought. Too few measurements could be compared to pass or fail our migration barriers in conducting compounds. The mean error of r²SCAN was 1.56 eV for 3 loosely measured activation energies of guests in films of TiN (205% of their size, with all of ours too high). Such measurements disagree widely, and a film may have open gaps between its grains."], "members": [{"member": "(10-12) twin boundary", "r²SCAN": -1.16, "PBEsol": -0.61, "RPBE": -0.74}, {"member": "(10-11) twin boundary", "r²SCAN": -1.55, "PBEsol": -1.35, "RPBE": -1.38}, {"member": "Σ7 (21-30) twin boundary", "r²SCAN": -0.48, "PBEsol": -0.33, "RPBE": -0.21}, {"member": "(11-21) twin boundary", "r²SCAN": -0.78, "PBEsol": -0.32, "RPBE": -0.7}, {"member": "(11-22) twin boundary", "r²SCAN": -1.68, "PBEsol": -1.33, "RPBE": -1.32}], "agreement": {"margin": 0.05, "all methods": {"on_each_member's_sign": {"agree": 5, "disagree": 0}, "on_each_pair's_order": {"agree": 7, "disagree": 1, "too_close_to_tell": 2}}, "PBEsol against r²SCAN": {"on_each_member's_sign": {"agree": 5, "disagree": 0}, "on_each_pair's_order": {"agree": 8, "disagree": 0, "too_close_to_tell": 2}, "mean_difference": 0.342, "mean_absolute_difference_as_percent_of_the_mean_size": 30.3, "mean_absolute_difference_in_changes_between_members_as_percent_of_their_mean_size": 33.4}, "RPBE against r²SCAN": {"on_each_member's_sign": {"agree": 5, "disagree": 0}, "on_each_pair's_order": {"agree": 8, "disagree": 1, "too_close_to_tell": 1}, "mean_difference": 0.26, "mean_absolute_difference_as_percent_of_the_mean_size": 23.0, "mean_absolute_difference_in_changes_between_members_as_percent_of_their_mean_size": 27.4}}}, {"quantity": "activation energy of that mover's dilute flux in the easiest direction less the perfect crystal's, in eV (with the segregation energy counted)", "methods_and_checks": ["r²SCAN forms and saddles in the DFT code, from a learned potential's search, with the other methods as single points on those structures, scaled to their own lattices. They're at 0 K, with one defect in a small periodic cell. Each migration barrier counts from the lowest state in its own cell, so a boundary that binds the mover can have a higher one than the crystal and still carry more. A migration barrier leaves out the cost of forming the defect. No antisites were sought. Too few measurements could be compared to pass or fail our migration barriers in conducting compounds. The mean error of r²SCAN was 1.56 eV for 3 loosely measured activation energies of guests in films of TiN (205% of their size, with all of ours too high). Such measurements disagree widely, and a film may have open gaps between its grains."], "members": [{"member": "(10-12) twin boundary", "r²SCAN": -2.81, "PBEsol": -2.18, "RPBE": -2.23}, {"member": "(10-11) twin boundary", "r²SCAN": -2.72, "PBEsol": -2.64, "RPBE": -2.45}, {"member": "Σ7 (21-30) twin boundary", "r²SCAN": -3.13, "PBEsol": -2.94, "RPBE": -2.6}, {"member": "(11-21) twin boundary", "r²SCAN": -2.24, "PBEsol": -1.78, "RPBE": -2.01}, {"member": "(11-22) twin boundary", "r²SCAN": -3.1, "PBEsol": -2.65, "RPBE": -2.54}], "agreement": {"margin": 0.05, "all methods": {"on_each_member's_sign": {"agree": 5, "disagree": 0}, "on_each_pair's_order": {"agree": 7, "disagree": 1, "too_close_to_tell": 2}}, "PBEsol against r²SCAN": {"on_each_member's_sign": {"agree": 5, "disagree": 0}, "on_each_pair's_order": {"agree": 7, "disagree": 1, "too_close_to_tell": 2}, "mean_difference": 0.362, "mean_absolute_difference_as_percent_of_the_mean_size": 12.9, "mean_absolute_difference_in_changes_between_members_as_percent_of_their_mean_size": 63.4}, "RPBE against r²SCAN": {"on_each_member's_sign": {"agree": 5, "disagree": 0}, "on_each_pair's_order": {"agree": 8, "disagree": 1, "too_close_to_tell": 1}, "mean_difference": 0.434, "mean_absolute_difference_as_percent_of_the_mean_size": 15.5, "mean_absolute_difference_in_changes_between_members_as_percent_of_their_mean_size": 45.8}}}]}